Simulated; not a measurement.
{"series": "Solutes and the host's own atoms diffusing along the (11-22)[1-100] symmetric tilt boundary of Co (hcp)", "what_changes": "the moving element", "about": "These values are gathered from the members' own records, and the series may have further members that aren't given here. A pair of members is compared in the methods that have both. The methods disagree on it if two put it in opposite orders, each by more than any stated margin, and it's otherwise too close to tell if one is within that margin. Signs are counted likewise. A percentage is null where the mean size is within the margin. Agreement between methods doesn't show that they're right.", "quantities": [{"quantity": "activation energy in the easiest direction, in eV", "methods_and_checks": ["Each activation energy counts from the lowest state in its own cell, so a boundary that binds the mover can have a higher one than the crystal and still carry more. H, B, C, N and O were made to travel only as interstitials. This sort missed its lab check, of activation energies in metals. Differences between guests in one metal were off by 0.41 eV, or 148% of their measured size. Differences between metals' self-diffusion were off by 0.50 eV, or 54% of their measured size. Most guests' measurements are of the triple product, which includes segregation, and were compared with the route's top over the guest in the perfect crystal. The median of three of our higher-energy boundaries stood for a polycrystal. Each was taken in its easiest direction, though a real polycrystal needs the harder ones too."], "members": [{"member": "H"}, {"member": "B"}, {"member": "C"}, {"member": "N"}, {"member": "O"}, {"member": "P"}, {"member": "S"}, {"member": "Cr"}, {"member": "Co's own atoms"}, {"member": "Cu"}]}, {"quantity": "segregation energy of the lowest state, in eV (negative where it's bound)", "methods_and_checks": ["Each activation energy counts from the lowest state in its own cell, so a boundary that binds the mover can have a higher one than the crystal and still carry more. H, B, C, N and O were made to travel only as interstitials. This sort missed its lab check, of activation energies in metals. Differences between guests in one metal were off by 0.41 eV, or 148% of their measured size. Differences between metals' self-diffusion were off by 0.50 eV, or 54% of their measured size. Most guests' measurements are of the triple product, which includes segregation, and were compared with the route's top over the guest in the perfect crystal. The median of three of our higher-energy boundaries stood for a polycrystal. Each was taken in its easiest direction, though a real polycrystal needs the harder ones too."], "members": [{"member": "H"}, {"member": "B"}, {"member": "C"}, {"member": "N"}, {"member": "O"}, {"member": "P"}, {"member": "S"}, {"member": "Cr"}, {"member": "Cu"}]}, {"quantity": "activation energy in the easiest direction less the perfect crystal's, in eV", "methods_and_checks": ["Each activation energy counts from the lowest state in its own cell, so a boundary that binds the mover can have a higher one than the crystal and still carry more. H, B, C, N and O were made to travel only as interstitials. This sort missed its lab check, of activation energies in metals. Differences between guests in one metal were off by 0.41 eV, or 148% of their measured size. Differences between metals' self-diffusion were off by 0.50 eV, or 54% of their measured size. Most guests' measurements are of the triple product, which includes segregation, and were compared with the route's top over the guest in the perfect crystal. The median of three of our higher-energy boundaries stood for a polycrystal. Each was taken in its easiest direction, though a real polycrystal needs the harder ones too."], "members": [{"member": "H"}, {"member": "B"}, {"member": "C"}, {"member": "N"}, {"member": "O"}, {"member": "P"}, {"member": "S"}, {"member": "Cr"}, {"member": "Co's own atoms"}, {"member": "Cu"}]}, {"quantity": "activation energy of that mover's dilute flux in the easiest direction less the perfect crystal's, in eV (with the segregation energy counted)", "methods_and_checks": ["Each activation energy counts from the lowest state in its own cell, so a boundary that binds the mover can have a higher one than the crystal and still carry more. H, B, C, N and O were made to travel only as interstitials. This sort missed its lab check, of activation energies in metals. Differences between guests in one metal were off by 0.41 eV, or 148% of their measured size. Differences between metals' self-diffusion were off by 0.50 eV, or 54% of their measured size. Most guests' measurements are of the triple product, which includes segregation, and were compared with the route's top over the guest in the perfect crystal. The median of three of our higher-energy boundaries stood for a polycrystal. Each was taken in its easiest direction, though a real polycrystal needs the harder ones too."], "members": [{"member": "H"}, {"member": "B"}, {"member": "C"}, {"member": "N"}, {"member": "O"}, {"member": "P"}, {"member": "S"}, {"member": "Cr"}, {"member": "Cu"}]}]}